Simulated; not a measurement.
{"material": "Pmmm KAuO₂(010) on Fdd2 Sr₃As₄(110)", "family": "junctions of semiconductors and insulators", "design": {"substrate": "Sr3As4", "film": "KAuO2", "fit": 1}, "method": "One abrupt interface between two stoichiometric slabs in vacuum, at 0 K, with the film strained to the substrate. Indices are on the axes of each space group's standard setting. Each crystal was relaxed beforehand in r²SCAN+rVV10 in VASP. The learned potential PET-MAD ranked its faces and endings, and with D3 chose the arrangement, and but for magnetic metals and some other magnets set the film's thinning and inner displacements and each slab's far face, which DFT holds as they are. r²SCAN+rVV10 in our DFT code (PAW, 480 eV, dipole correction) relaxed up to 6 Å on each side of the interface, and the same atoms of each slab alone, for up to three pairs of endings. The values are those of the pair with the highest work of separation less the cost of its two cuts, which is the potential's less what the bare slabs gain in DFT. Band edges are those of the unstrained bulk crystals in HSE06, plus any spin–orbit shift from r²SCAN in VASP, lined up by the atoms' potentials in each slab's middle, and followed to the interface along any field there.", "check_against_measurements": {"summary": "The valence offsets were compared with published measurements on 103 pairs, whatever face was measured, and the conduction offsets on 40, many of them derived from measured gaps. They were 0.91 and 0.93 eV off (root mean square). Half of the valence offsets were within 0.38 eV, but 19 missed by over 1 eV, and the worst by 3.9 eV. Sorted afterwards, those with a face that is said to be made neutral by a partly filled plane, or with a warning of a field, did no better than predicting no change, and those with a gap of over 6 eV were about 1.2 eV off. The work and the dipole are unchecked. About a fifth of the library was added after this comparison: most of its magnets, ordered alloys and semimetals, every crystal of over 24 atoms, and those with Pr, Nd or a noble gas.", "properties": {"valence offset": {"bar": "missed, with a mean error in a change of 0.92 eV, against a bar of 0.35 and 1.76 for predicting no change", "least_change_taken_as_resolved": "0.95 eV"}, "conduction offset": {"bar": "missed, with a mean error in a change of 0.70 eV, against a bar of 0.35 and 1.42 for predicting no change", "least_change_taken_as_resolved": "0.95 eV"}}}, "known_limit": "Our DFT code often warns that a k-mesh, which is shifted off Γ, lacks the crystal's symmetry. For 107 bulk crystals with that warning, the HSE06 gaps were within 0.1 eV of VASP's. Its effect on the slabs is untested.", "warnings": ["Nothing tests how far the two crystals would react in time, or whether this interface could be grown. Other faces, endings or oxygen contents can give very different values."], "caution": "Some of these results are doubtful; see the notes after them.", "substrate": {"formula": "Sr3As4", "space_group": "Fdd2", "lattice_lengths_A": [14.872, 17.891, 5.984], "face": "(110)", "cells_in_the_ending": 1, "outer_planes_before_relaxing": "As, Sr₂ at 0.9 Å, As₃ at 1.8 Å, Sr₂ at 2.8 Å (the cut goes through a plane of As₂, and leaves it partly filled, with As)", "on_the_relaxed_bare_face": "each element's outermost atom lies at a depth of 0.0 Å for As and 0.8 Å for Sr", "hse06_gap_eV": 1.13, "r2scan_rvv10_gap_without_spin_orbit_coupling_eV": 0.83, "spin_orbit_coupling_included": true, "bare_ionisation_energy_eV": 4.06, "bare_electron_affinity_eV": 2.93}, "film": {"formula": "KAuO2", "space_group": "Pmmm", "lattice_lengths_A": [3.025, 3.519, 5.806], "face": "(010)", "cells_in_the_ending": 2, "outer_planes_before_relaxing": "K, Au₂O₄ at 1.8 Å", "on_the_relaxed_bare_face": "each element's outermost atom lies at a depth of 0.0 Å for K, 1.5 Å for Au and 1.5 Å for O", "note": "The lattice lengths are the unstrained crystal's, and the bare levels the strained film's.", "hse06_gap_eV": 2.9, "r2scan_rvv10_gap_without_spin_orbit_coupling_eV": 1.52, "spin_orbit_coupling_included": true, "bare_ionisation_energy_eV": 3.84, "bare_electron_affinity_eV": 0.94}, "fit": "4 cells of KAuO₂(010) on 1 of Sr₃As₄(110), with [100] along [001], in 69.6 Å² and 168 atoms; the film is strained by +0.2% and −1.1% in the plane and +0.3% along its normal", "values": {"valence_offset_eV": -1.97, "conduction_offset_eV": -0.2, "work_of_separation_J_per_m2": 0.58, "shortest_distance_across_A": 2.57, "interface_dipole_eV": -2.19, "alignment": "staggered (type II), with the lower conduction edge in KAuO₂ and the higher valence edge in Sr₃As₄"}, "standard_errors": {}, "definitions": {"valence_offset_eV": "The film's valence edge less the substrate's.", "conduction_offset_eV": "The film's conduction edge less the substrate's.", "work_of_separation_J_per_m2": "The energy to part the interface into two relaxed slabs, with the film still strained.", "shortest_distance_across_A": "The shortest distance between an atom of the substrate and one of the film.", "interface_dipole_eV": "How far joining raises the film's levels against the substrate's, from where a common vacuum level puts them."}, "search": ["the learned potential PET-MAD, with D3's dispersion, relaxed 32 placings, and has a work of separation of 0.70 J/m² for this one", "Sr₃As₄ ends, before relaxing and in one cell of its face, in As, Sr₂ at 0.9 Å, As₃ at 1.8 Å, Sr₂ at 2.8 Å (the cut goes through a plane of As₂, and leaves it partly filled, with As)", "KAuO₂(010) is made neutral by a partly filled outer plane, and ends, before relaxing and in 2 cells of its face, in K, Au₂O₄ at 1.8 Å"], "other_endings": [], "bonding": "shortest distance across 2.57 Å (O–Sr, the film's atom first); contacts within 1.17 times their covalent radii and 0.7 Å of both atoms' shortest: O–Sr 4.3 per nm² at 2.57–2.65 Å, K–As 7.2 per nm² at 3.16–3.48 Å, Au–Sr 1.4 per nm² at 3.17 Å", "structure": {"cell_A": [[5.984, 0.0, 0.0], [0.0, 11.632, 0.0], [0.0, 0.0, 61.44]], "symbols": "As Sr Sr As As As Sr Sr As As As Sr Sr As As Sr Sr As As As Sr Sr As As As Sr Sr As As Sr Sr As As As Sr Sr As As As Sr Sr As As Sr Sr As As As Sr Sr As As As Sr Sr As K Au O O Au O O K K Au O O Au O O K K Au O O Au O O K K Au O O Au O O K K Au O O Au O O K K Au O O Au O O K K Au O O Au O O K K Au O O Au O O K K Au O O Au O O K K Au O O Au O O K K Au O O Au O O K K Au O O Au O O K K Au O O Au O O K K Au O O Au O O K", "substrate_atoms": 56, "positions_from_the_learned_potential_A": [[0.09, 8.87, 6.8], [1.34, 6.18, 7.65], [5.9, 0.09, 7.77], [5.95, 3.26, 8.36], [4.44, 5.22, 8.48], [1.7, 9.26, 8.58], [2.99, 2.77, 9.66], [4.56, 8.39, 9.49], [1.56, 7.59, 10.5], [4.31, 0.03, 10.34], [0.03, 1.85, 10.49], [5.82, 4.96, 11.39], [1.34, 10.7, 11.46], [5.87, 7.98, 12.3], [2.88, 4.15, 12.44], [4.34, 1.41, 13.29], [2.84, 7.19, 13.34], [3.01, 10.29, 14.22], [1.39, 0.53, 14.26], [4.5, 4.54, 14.27], [0.01, 9.51, 15.23], [1.5, 3.69, 15.23], [4.5, 2.84, 16.19], [1.39, 6.85, 16.2], [3.01, 8.72, 16.24], [2.84, 0.19, 17.12], [4.34, 5.97, 17.17], [2.88, 3.23, 18.02], [5.87, 11.03, 18.16], [1.35, 8.29, 19.01], [5.83, 2.43, 19.06], [0.01, 5.54, 19.94], [4.38, 7.41, 19.98], [1.51, 11.42, 19.99], [3.0, 4.75, 20.95], [4.5, 10.57, 20.95], [1.51, 9.72, 21.9], [4.38, 2.1, 21.91], [0.01, 3.97, 21.96], [5.83, 7.07, 22.84], [1.35, 1.22, 22.88], [5.87, 10.11, 23.74], [2.86, 6.26, 23.8], [4.3, 3.51, 24.74], [2.83, 9.29, 24.78], [2.98, 0.75, 25.75], [1.28, 2.56, 25.93], [4.5, 6.71, 25.61], [5.92, 11.46, 26.53], [1.5, 5.83, 26.56], [4.58, 5.07, 27.5], [1.35, 8.91, 27.51], [2.88, 10.85, 27.79], [3.05, 2.35, 28.68], [4.2, 8.06, 28.84], [2.94, 5.35, 29.22], [3.41, 3.97, 54.64], [3.41, 6.88, 53.07], [4.9, 5.54, 53.12], [4.9, 8.21, 53.12], [0.41, 6.88, 53.13], [1.92, 5.54, 53.11], [1.91, 8.21, 53.11], [3.41, 3.97, 51.28], [0.41, 3.97, 51.46], [3.4, 6.88, 49.57], [4.9, 5.54, 49.58], [4.9, 8.22, 49.58], [0.41, 6.88, 49.57], [1.91, 5.54, 49.58], [1.91, 8.22, 49.58], [3.4, 3.97, 47.82], [0.41, 3.97, 47.82], [3.4, 6.88, 46.06], [4.9, 5.53, 46.06], [4.9, 8.22, 46.06], [0.41, 6.88, 46.06], [1.91, 5.53, 46.06], [1.91, 8.22, 46.06], [3.4, 3.97, 44.29], [0.41, 3.97, 44.29], [3.4, 6.88, 42.53], [4.9, 5.53, 42.53], [4.9, 8.22, 42.53], [0.41, 6.88, 42.53], [1.91, 5.53, 42.53], [1.91, 8.22, 42.53], [3.4, 3.97, 40.76], [0.41, 3.97, 40.76], [3.4, 6.88, 38.99], [4.9, 5.53, 38.99], [4.9, 8.22, 38.99], [0.41, 6.88, 38.99], [1.91, 5.53, 38.99], [1.91, 8.22, 38.99], [3.4, 3.97, 37.23], [0.41, 3.97, 37.23], [3.39, 6.9, 35.45], [4.89, 5.56, 35.5], [4.89, 8.24, 35.32], [0.4, 6.91, 35.46], [1.9, 5.56, 35.59], [1.9, 8.25, 35.4], [3.44, 3.99, 33.65], [0.45, 4.09, 33.87], [3.47, 6.91, 31.92], [5.0, 5.61, 32.13], [4.96, 8.15, 31.29], [0.49, 6.95, 31.93], [1.95, 5.71, 32.44], [2.01, 8.27, 31.81], [0.12, 4.24, 30.24], [3.41, 9.78, 54.64], [3.41, 1.06, 53.07], [4.9, 11.36, 53.12], [4.9, 2.4, 53.12], [0.41, 1.06, 53.13], [1.92, 11.36, 53.11], [1.91, 2.4, 53.11], [3.41, 9.79, 51.28], [0.41, 9.79, 51.46], [3.4, 1.06, 49.57], [4.9, 11.35, 49.58], [4.9, 2.4, 49.58], [0.41, 1.06, 49.57], [1.91, 11.35, 49.58], [1.91, 2.4, 49.58], [3.4, 9.79, 47.82], [0.41, 9.79, 47.82], [3.4, 1.06, 46.06], [4.9, 11.35, 46.06], [4.9, 2.41, 46.06], [0.41, 1.06, 46.06], [1.91, 11.35, 46.06], [1.91, 2.41, 46.06], [3.4, 9.79, 44.29], [0.41, 9.79, 44.29], [3.4, 1.06, 42.53], [4.9, 11.35, 42.53], [4.9, 2.41, 42.53], [0.41, 1.06, 42.53], [1.91, 11.35, 42.53], [1.91, 2.41, 42.53], [3.4, 9.79, 40.76], [0.41, 9.79, 40.76], [3.4, 1.06, 38.99], [4.9, 11.35, 38.99], [4.9, 2.41, 38.99], [0.41, 1.06, 38.99], [1.91, 11.35, 38.99], [1.91, 2.41, 38.99], [3.4, 9.79, 37.23], [0.41, 9.79, 37.23], [3.41, 1.07, 35.42], [4.91, 11.36, 35.46], [4.91, 2.42, 35.29], [0.43, 1.07, 35.42], [1.92, 11.36, 35.51], [1.92, 2.42, 35.34], [3.39, 9.85, 33.61], [0.4, 9.85, 33.79], [3.28, 1.01, 31.48], [4.8, 11.44, 31.97], [4.74, 2.0, 30.51], [0.27, 1.08, 31.46], [1.75, 0.02, 32.3], [1.8, 2.24, 30.85], [0.77, 9.94, 30.45]], "relaxed_positions_A": [[0.09, 8.87, 6.8], [1.34, 6.18, 7.65], [5.9, 0.09, 7.77], [5.95, 3.26, 8.36], [4.44, 5.22, 8.48], [1.7, 9.26, 8.58], [2.99, 2.77, 9.66], [4.56, 8.39, 9.49], [1.56, 7.59, 10.5], [4.31, 0.03, 10.34], [0.03, 1.85, 10.49], [5.82, 4.96, 11.39], [1.34, 10.7, 11.46], [5.87, 7.98, 12.3], [2.88, 4.15, 12.44], [4.34, 1.41, 13.29], [2.84, 7.19, 13.34], [3.01, 10.29, 14.22], [1.39, 0.53, 14.26], [4.5, 4.54, 14.27], [0.01, 9.51, 15.23], [1.5, 3.69, 15.23], [4.5, 2.84, 16.19], [1.39, 6.85, 16.2], [3.01, 8.72, 16.24], [2.84, 0.19, 17.12], [4.34, 5.97, 17.17], [2.88, 3.23, 18.02], [5.87, 11.03, 18.16], [1.35, 8.29, 19.01], [5.83, 2.43, 19.06], [0.01, 5.54, 19.94], [4.38, 7.41, 19.98], [1.51, 11.42, 19.99], [3.0, 4.75, 20.95], [4.5, 10.57, 20.95], [1.51, 9.72, 21.9], [4.38, 2.1, 21.91], [0.01, 3.97, 21.96], [5.83, 7.07, 22.84], [1.35, 1.22, 22.88], [5.87, 10.11, 23.74], [2.87, 6.26, 23.78], [4.31, 3.52, 24.73], [2.84, 9.27, 24.78], [3.0, 0.73, 25.77], [1.32, 2.54, 25.92], [4.5, 6.69, 25.63], [5.95, 11.46, 26.53], [1.53, 5.8, 26.56], [4.61, 5.04, 27.51], [1.36, 8.89, 27.55], [2.87, 10.84, 27.83], [3.02, 2.37, 28.67], [4.24, 8.01, 28.78], [2.95, 5.33, 29.23], [3.4, 3.96, 54.62], [3.4, 6.87, 53.04], [4.89, 5.53, 53.09], [4.89, 8.2, 53.09], [0.41, 6.87, 53.1], [1.91, 5.53, 53.09], [1.91, 8.2, 53.09], [3.4, 3.96, 51.25], [0.41, 3.96, 51.44], [3.4, 6.87, 49.55], [4.89, 5.53, 49.55], [4.89, 8.21, 49.55], [0.4, 6.87, 49.55], [1.9, 5.53, 49.55], [1.9, 8.21, 49.55], [3.4, 3.96, 47.8], [0.41, 3.96, 47.8], [3.4, 6.87, 46.03], [4.89, 5.52, 46.03], [4.89, 8.21, 46.03], [0.41, 6.87, 46.03], [1.9, 5.52, 46.03], [1.9, 8.21, 46.03], [3.4, 3.96, 44.27], [0.41, 3.96, 44.27], [3.4, 6.87, 42.5], [4.89, 5.52, 42.5], [4.89, 8.21, 42.5], [0.41, 6.87, 42.5], [1.9, 5.52, 42.5], [1.9, 8.21, 42.5], [3.4, 3.96, 40.73], [0.41, 3.96, 40.73], [3.4, 6.87, 38.97], [4.89, 5.52, 38.97], [4.89, 8.21, 38.97], [0.41, 6.87, 38.97], [1.9, 5.52, 38.97], [1.9, 8.21, 38.97], [3.4, 3.96, 37.2], [0.41, 3.96, 37.2], [3.38, 6.89, 35.45], [4.88, 5.55, 35.49], [4.88, 8.23, 35.33], [0.39, 6.9, 35.46], [1.89, 5.56, 35.59], [1.89, 8.24, 35.42], [3.44, 3.95, 33.5], [0.45, 4.09, 33.82], [3.46, 6.95, 31.96], [4.99, 5.65, 32.17], [4.95, 8.19, 31.33], [0.48, 6.99, 31.97], [1.94, 5.76, 32.5], [1.99, 8.31, 31.86], [0.12, 4.28, 30.26], [3.4, 9.77, 54.62], [3.4, 1.05, 53.04], [4.89, 11.35, 53.09], [4.89, 2.38, 53.09], [0.41, 1.05, 53.1], [1.91, 11.35, 53.09], [1.91, 2.38, 53.09], [3.4, 9.78, 51.25], [0.41, 9.78, 51.44], [3.4, 1.05, 49.55], [4.89, 11.34, 49.55], [4.89, 2.39, 49.55], [0.4, 1.05, 49.55], [1.9, 11.34, 49.55], [1.9, 2.39, 49.55], [3.4, 9.77, 47.8], [0.41, 9.77, 47.8], [3.4, 1.05, 46.03], [4.89, 11.34, 46.03], [4.89, 2.4, 46.03], [0.41, 1.05, 46.03], [1.9, 11.34, 46.03], [1.9, 2.4, 46.03], [3.4, 9.77, 44.27], [0.41, 9.77, 44.27], [3.4, 1.05, 42.5], [4.89, 11.34, 42.5], [4.89, 2.4, 42.5], [0.41, 1.05, 42.5], [1.9, 11.34, 42.5], [1.9, 2.4, 42.5], [3.4, 9.77, 40.73], [0.41, 9.77, 40.73], [3.4, 1.05, 38.97], [4.89, 11.34, 38.97], [4.89, 2.4, 38.97], [0.41, 1.05, 38.97], [1.9, 11.34, 38.97], [1.9, 2.4, 38.97], [3.4, 9.77, 37.2], [0.41, 9.77, 37.2], [3.41, 1.07, 35.41], [4.91, 11.37, 35.48], [4.91, 2.41, 35.28], [0.42, 1.08, 35.41], [1.92, 11.37, 35.53], [1.92, 2.42, 35.33], [3.38, 9.85, 33.58], [0.39, 9.85, 33.76], [3.28, 1.04, 31.53], [4.81, 11.48, 32.04], [4.73, 2.06, 30.58], [0.28, 1.11, 31.52], [1.75, 0.06, 32.37], [1.81, 2.29, 30.94], [0.76, 9.98, 30.45]], "largest_force_eV_per_A": 0.02}, "notes_on_the_results": {"warnings": ["Sr₃As₄'s bare levels, and so the dipole, are those of its partly filled plane, and may be far from a real surface's. So may the line-up, where the crystals hardly bond.", "KAuO₂'s bare levels, and so the dipole, are those of its partly filled plane, and may be far from a real surface's. So may the line-up, where the crystals hardly bond.", "The joined cell has rearranged, moving an atom of O in KAuO₂ by 1.4 Å, and another search could end elsewhere."]}, "run_times": ["structure search with the learned potential PET-MAD and D3 (168 atoms): 576 s on 16 vCPUs (AMD EPYC).", "r²SCAN+rVV10 potentials and edges of a bulk crystal in our DFT code, 2 runs (4 to 14 atoms): 5 to 22 s each on 16 vCPUs (AMD EPYC).", "HSE06 band edges of a bulk crystal in our DFT code, 2 runs (4 to 14 atoms): 8 to 25 s each on 16 vCPUs (AMD EPYC, Intel Xeon).", "r²SCAN+rVV10 relaxation of a slab in our DFT code, 3 runs (56 to 168 atoms): 113 to 978 s each on 16 vCPUs (AMD EPYC).", "r²SCAN+rVV10 single point of a slab in our DFT code, 3 runs (56 to 168 atoms): 47 to 280 s each on 16 vCPUs (AMD EPYC, Intel Xeon)."]}